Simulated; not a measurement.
{"material": "Fm-3m Pd(111) on R-3m KNdS₂(0001)", "family": "metals on semiconductors and insulators", "design": {"substrate": "KNdS2", "film": "Pd", "fit": 1}, "method": "One abrupt interface between two stoichiometric slabs in vacuum, at 0 K, with the film strained to the substrate. Indices are on the axes of each space group's standard setting. Each crystal was relaxed beforehand in r²SCAN+rVV10 in VASP. The learned potential PET-MAD ranked its faces and endings, and with D3 chose the arrangement, and but for magnetic metals and some other magnets set the film's thinning and inner displacements and each slab's far face, which DFT holds as they are. r²SCAN+rVV10 in our DFT code (PAW, 480 eV, dipole correction) relaxed up to 6 Å on each side of the interface, and the same atoms of each slab alone, for up to three pairs of endings. The values are those of the pair with the highest work of separation less the cost of its two cuts, which is the potential's less what the bare slabs gain in DFT. Band edges are those of the unstrained bulk crystals in HSE06, plus any spin–orbit shift from r²SCAN in VASP, lined up by the atoms' potentials in each slab's middle, and followed to the interface along any field there.", "check_against_measurements": {"summary": "The barriers were compared with published measurements on 249 pairs, whatever face was measured and with a pair's two barriers related by its measured gap, and were 0.45 eV off for electrons and 0.53 for holes (root mean square), with the largest misses on wide gaps. Their differences between two substrates under one metal beat predicting none, though for electrons only narrowly without the gaps of over 5 eV, but those between two metals on one substrate didn't: they were 0.44 eV off against 0.38, though 70% of those measured at 0.2 eV or more had the right sign. The works were compared with those of 62 pairs, mostly from liquid drops on ceramics or glass and then raised by 28% (the median by which the solid metals' calculated surface energies exceed their liquids' measured surface tensions), and were 0.76 J/m² too high on average, most of all on nitrides, SiC and diamond, and their differences were worse than predicting none (1.04 against 0.54 J/m²). The dipole is unchecked. Where two metals' barriers were calculated to differ by 0.65 eV or more, the measured difference was typically a third of that, so a ranking of metals is the calculation's, and may not hold in real contacts. The 25 electron barriers that were calculated at 0.6 eV or less, with 1.5 eV or more for holes, were 0.5 eV too low on average. About a fifth of the library was added after this comparison: most of its magnets, ordered alloys and semimetals, every crystal of over 24 atoms, and those with Pr, Nd or a noble gas. Eleven electron barriers with those metals, seven of them Cr's, were then 0.77 eV off, or 0.43 without Cr on BN, which was 2.2 eV too low. Three more were stopped unfinished.", "properties": {"electron barrier": {"bar": "missed, with an error in a change of substrate of 0.63 eV, against a bar of 0.40 and 1.31 for predicting no change", "least_change_taken_as_resolved": "0.65 eV"}, "hole barrier": {"bar": "missed, with an error in a change of substrate of 0.80 eV, against a bar of 0.40 and 1.71 for predicting no change", "least_change_taken_as_resolved": "0.8 eV"}}, "failed": {"a barrier's change between two metals on one substrate": "an error of 0.44 eV, against a bar of 0.40 and 0.38 for predicting no change", "work of separation": "an error in a change of 1.04 J/m², against a bar of 0.45 and 0.54 for predicting no change"}}, "known_limit": "Against measurements of liquid metals on crystals with a gap, this method's works of separation did worse than predicting no change. They are those of ideal, clean faces, and can be many times the measured ones, above all on diamond, SiC and nitrides.", "warnings": ["The 4f electrons of Nd are held in the core, as for a trivalent atom, by pslibrary's PAW files with an added f projector that was set by agreement with VASP.", "In real KNdS₂, 4f levels can lie inside this gap, which may then be narrower, and neither code has them.", "Nothing tests how far the two crystals would react in time, or whether this interface could be grown. Other faces, endings or oxygen contents can give very different values."], "caution": "Some of these results are doubtful; see the notes after them.", "substrate": {"formula": "KNdS2", "space_group": "R-3m", "lattice_lengths_A": [4.172, 4.172, 21.868], "face": "(0001)", "cells_in_the_ending": 2, "outer_planes_before_relaxing": "K, S₂ at 2.1 Å", "on_the_relaxed_bare_face": "each element's outermost atom lies at a depth of 0.0 Å for K, 1.8 Å for S and 3.3 Å for Nd", "hse06_gap_eV": 3.07, "r2scan_rvv10_gap_without_spin_orbit_coupling_eV": 2.53, "spin_orbit_coupling_included": true, "bare_ionisation_energy_eV": 2.76, "bare_electron_affinity_eV": -0.31}, "film": {"formula": "Pd", "space_group": "Fm-3m", "lattice_lengths_A": [3.897, 3.897, 3.897], "face": "(111)", "cells_in_the_ending": 1, "outer_planes_before_relaxing": "Pd, Pd at 2.3 Å", "note": "The lattice lengths are the unstrained crystal's, and the bare levels the strained film's.", "bare_work_function_eV": 5.31}, "fit": "9 cells of Pd(111) on 4 of KNdS₂(0001), with [1-10] along [1-210], in 60.3 Å² and 102 atoms; the film is strained by +0.9% and +0.9% in the plane and −0.7% along its normal", "values": {"electron_barrier_eV": 2.76, "hole_barrier_eV": 0.31, "work_of_separation_J_per_m2": 0.42, "shortest_distance_across_A": 3.21, "interface_dipole_eV": 2.86}, "standard_errors": {"electron_barrier_eV": 0.2, "hole_barrier_eV": 0.2, "interface_dipole_eV": 0.2}, "definitions": {"electron_barrier_eV": "The substrate's conduction edge less the Fermi level.", "hole_barrier_eV": "The Fermi level less the substrate's valence edge.", "work_of_separation_J_per_m2": "The energy to part the interface into two relaxed slabs, with the film still strained.", "shortest_distance_across_A": "The shortest distance between an atom of the substrate and one of the film.", "interface_dipole_eV": "How far joining raises the film's levels against the substrate's, from where a common vacuum level puts them.", "standard_errors": "Rough allowances for tied endings, a field in a slab, charge in r²SCAN's bands or a semimetal's gap on the k-mesh. They aren't statistical, and leave out the method's own error."}, "search": ["the learned potential PET-MAD, with D3's dispersion, relaxed 32 placings, and has a work of separation of 0.61 J/m² for this one", "KNdS₂(0001) is made neutral by a partly filled outer plane, and ends, before relaxing and in 2 cells of its face, in K, S₂ at 2.1 Å", "the potential has no spin, and was given La in place of Nd"], "other_endings": [], "bonding": "shortest distance across 3.21 Å (Pd–K, the film's atom first); contacts within 1.17 times their covalent radii and 0.7 Å of both atoms' shortest: Pd–K 10.0 per nm² at 3.21–3.66 Å", "structure": {"cell_A": [[-8.344, 0.0, 0.0], [4.172, -7.226, 0.0], [0.0, 0.0, 50.4]], "symbols": "K S S Nd Nd S S K K S S Nd Nd S S K K S S Nd Nd S S K K S S Nd Nd S S K K S S Nd Nd S S K K S S Nd Nd S S K Pd Pd Pd Pd Pd Pd Pd Pd Pd Pd Pd Pd Pd Pd Pd Pd Pd Pd Pd Pd Pd Pd Pd Pd Pd Pd Pd Pd Pd Pd Pd Pd Pd Pd Pd Pd Pd Pd Pd Pd Pd Pd Pd Pd Pd Pd Pd Pd Pd Pd Pd Pd Pd Pd", "substrate_atoms": 48, "positions_from_the_learned_potential_A": [[-2.12, -3.63, 7.43], [-4.16, -4.81, 9.27], [-0.03, -4.83, 9.21], [0.01, -2.4, 10.78], [-2.1, -6.03, 10.86], [-2.06, -3.6, 12.42], [2.06, -3.63, 12.41], [0.0, -4.82, 14.49], [-4.17, -4.82, 14.49], [-2.09, -6.02, 16.6], [0.0, -2.41, 16.6], [2.09, -3.61, 18.13], [-2.09, -3.61, 18.13], [0.0, -4.82, 19.67], [-4.17, -4.82, 19.67], [0.0, -2.41, 21.78], [-2.09, -6.02, 21.78], [-2.11, -3.62, 23.78], [-6.24, -3.6, 23.79], [-4.2, -4.83, 25.46], [0.01, -4.81, 25.37], [-0.03, -2.42, 26.87], [-2.07, -6.01, 26.95], [-2.05, -3.59, 28.93], [-4.2, -0.02, 7.43], [-6.24, -1.19, 9.27], [-2.11, -1.22, 9.21], [2.1, -6.01, 10.78], [-4.19, -2.42, 10.86], [0.02, -7.21, 12.42], [-0.02, -0.01, 12.41], [-2.09, -1.2, 14.49], [-6.26, -1.2, 14.49], [-4.17, -2.41, 16.6], [2.09, -6.02, 16.6], [-0.0, -0.0, 18.13], [-4.17, -0.0, 18.13], [-2.09, -1.2, 19.67], [-6.26, -1.2, 19.67], [2.09, -6.02, 21.78], [-4.17, -2.41, 21.78], [-4.19, -0.01, 23.77], [-4.16, -7.21, 23.79], [-6.27, -1.21, 25.45], [-2.08, -1.2, 25.38], [2.05, -6.04, 26.89], [-4.15, -2.39, 26.95], [-0.01, -7.22, 28.93], [-1.3, -6.0, 42.97], [-2.69, -6.81, 40.74], [0.09, -0.38, 38.53], [-1.3, -6.0, 36.33], [-2.69, -6.8, 34.12], [-5.46, -0.38, 31.9], [-4.08, -6.0, 42.97], [2.87, -6.81, 40.74], [-2.69, -0.38, 38.53], [-4.08, -6.0, 36.32], [2.88, -6.8, 34.11], [0.11, -0.38, 31.86], [1.49, -6.0, 42.97], [0.09, -6.81, 40.74], [-5.47, -0.38, 38.53], [1.48, -6.0, 36.32], [0.1, -6.8, 34.12], [-2.66, -0.38, 31.89], [-2.69, -3.59, 42.97], [-4.08, -4.4, 40.74], [2.87, -5.2, 38.53], [-2.69, -3.59, 36.33], [-4.08, -4.39, 34.11], [-2.67, -5.2, 31.88], [-5.47, -3.59, 42.97], [1.48, -4.4, 40.74], [0.09, -5.2, 38.53], [-5.47, -3.59, 36.32], [1.49, -4.39, 34.1], [2.89, -5.19, 31.85], [0.09, -3.59, 42.97], [-1.3, -4.4, 40.74], [-2.69, -5.2, 38.53], [0.09, -3.59, 36.32], [-1.29, -4.4, 34.12], [0.11, -5.19, 31.86], [-4.08, -1.18, 42.97], [-5.47, -1.99, 40.74], [1.48, -2.79, 38.53], [-4.08, -1.18, 36.33], [-5.47, -1.99, 34.11], [-4.07, -2.78, 31.86], [-6.86, -1.18, 42.97], [0.09, -1.99, 40.74], [-1.3, -2.79, 38.53], [-6.86, -1.18, 36.33], [0.11, -1.98, 34.12], [1.5, -2.78, 31.86], [-1.3, -1.18, 42.97], [-2.69, -1.99, 40.74], [-4.08, -2.79, 38.53], [-1.3, -1.18, 36.32], [-2.69, -1.98, 34.13], [-1.28, -2.78, 31.92]], "relaxed_positions_A": [[-2.12, -3.63, 7.43], [-4.16, -4.81, 9.27], [-0.03, -4.83, 9.21], [0.01, -2.4, 10.78], [-2.1, -6.03, 10.86], [-2.06, -3.6, 12.42], [2.06, -3.63, 12.41], [0.0, -4.82, 14.49], [-4.17, -4.82, 14.49], [-2.09, -6.02, 16.6], [0.0, -2.41, 16.6], [2.09, -3.61, 18.13], [-2.09, -3.61, 18.13], [0.0, -4.82, 19.67], [-4.17, -4.82, 19.67], [0.0, -2.41, 21.78], [-2.09, -6.02, 21.78], [-2.11, -3.62, 23.87], [-6.24, -3.6, 23.89], [-4.19, -4.83, 25.48], [0.01, -4.81, 25.4], [-0.03, -2.43, 26.91], [-2.06, -6.0, 26.96], [-2.07, -3.6, 28.89], [-4.2, -0.02, 7.43], [-6.24, -1.19, 9.27], [-2.11, -1.22, 9.21], [2.1, -6.01, 10.78], [-4.19, -2.42, 10.86], [0.02, -7.21, 12.42], [-0.02, -0.01, 12.41], [-2.09, -1.2, 14.49], [-6.26, -1.2, 14.49], [-4.17, -2.41, 16.6], [2.09, -6.02, 16.6], [0.0, 0.0, 18.13], [-4.17, 0.0, 18.13], [-2.09, -1.2, 19.67], [-6.26, -1.2, 19.67], [2.09, -6.02, 21.78], [-4.17, -2.41, 21.78], [-4.2, -0.01, 23.87], [-4.15, -7.21, 23.89], [-6.28, -1.21, 25.48], [-2.08, -1.2, 25.4], [2.05, -6.04, 26.91], [-4.15, -2.39, 26.96], [0.01, -7.21, 28.9], [-1.34, -5.97, 42.96], [-2.74, -6.77, 40.72], [0.05, -0.35, 38.52], [-1.31, -5.99, 36.31], [-2.67, -6.81, 34.11], [-5.46, -0.38, 31.88], [-4.12, -5.97, 42.96], [2.83, -6.77, 40.72], [-2.74, -0.35, 38.52], [-4.09, -5.99, 36.31], [2.9, -6.8, 34.09], [0.11, -0.38, 31.85], [1.44, -5.97, 42.96], [0.05, -6.77, 40.72], [-5.52, -0.35, 38.52], [1.48, -5.99, 36.3], [0.11, -6.81, 34.1], [-2.67, -0.38, 31.87], [-2.73, -3.56, 42.96], [-4.13, -4.37, 40.72], [2.83, -5.17, 38.52], [-2.7, -3.58, 36.31], [-4.06, -4.4, 34.09], [-2.68, -5.2, 31.86], [-5.52, -3.56, 42.96], [1.44, -4.37, 40.72], [0.05, -5.17, 38.52], [-5.48, -3.58, 36.31], [1.5, -4.4, 34.09], [2.88, -5.2, 31.84], [0.05, -3.56, 42.96], [-1.34, -4.37, 40.72], [-2.74, -5.17, 38.52], [0.09, -3.58, 36.31], [-1.28, -4.4, 34.1], [0.1, -5.19, 31.85], [-4.12, -1.15, 42.96], [-5.52, -1.96, 40.72], [1.44, -2.76, 38.52], [-4.09, -1.17, 36.31], [-5.45, -2.0, 34.1], [-4.07, -2.78, 31.85], [-6.91, -1.15, 42.96], [0.05, -1.96, 40.72], [-1.35, -2.76, 38.52], [-6.87, -1.18, 36.31], [0.12, -1.99, 34.1], [1.5, -2.79, 31.84], [-1.34, -1.15, 42.96], [-2.74, -1.96, 40.72], [-4.13, -2.76, 38.52], [-1.3, -1.17, 36.31], [-2.68, -1.99, 34.11], [-1.28, -2.78, 31.89]], "largest_force_eV_per_A": 0.01}, "notes_on_the_results": {"warnings": ["KNdS₂'s bare levels, and so the dipole, are those of its partly filled plane, and may be far from a real surface's. So may the line-up, where the crystals hardly bond.", "The Fermi level has reached r²SCAN's own valence band, whose carriers hold it back, so the barriers are less sure. The edges are read just behind the relaxed atoms."]}, "run_times": ["structure search with the learned potential PET-MAD and D3 (102 atoms): 112 s on 16 vCPUs (AMD EPYC).", "r²SCAN+rVV10 potentials and edges of a bulk crystal in our DFT code (4 atoms): 8 s on 16 vCPUs (Intel Xeon).", "HSE06 band edges of a bulk crystal in our DFT code (4 atoms): 13 s on 16 vCPUs (AMD EPYC).", "r²SCAN+rVV10 relaxation of a slab in our DFT code, 3 runs (48 to 102 atoms): 79 to 719 s each on 16 vCPUs (Intel Xeon).", "r²SCAN+rVV10 single point of a slab in our DFT code (102 atoms): 418 s on 60 vCPUs (Intel Xeon).", "r²SCAN+rVV10 single point of a slab in our DFT code, 2 runs (48 to 54 atoms): 78 to 260 s each on 16 vCPUs (AMD EPYC, Intel Xeon)."]}